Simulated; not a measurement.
{"formula": "ScTaIr6", "space_group": "P4/mmm", "property": "orbital make-up of the electronic states", "method": {"name": "r²SCAN, with Löwdin's projections of the states", "program": "our DFT code", "known_error": "In our tests on 61 crystals, our DFT code and VASP agreed within 0.05 eV on a centre and 1 point on a share nine times in ten, but another choice of orbitals often changes a share by 10 to 60% of itself, and typically moves a centre by 0.1 eV, or by 0.3 for an early metal's d and 0.7 for a metal's p."}, "notes": ["Our DFT code projects the states on free atoms' orbitals, made orthogonal by Löwdin's method, and our own script averages over energy, so counts and shares are approximate.", "A shell's centre is the mean energy of the middle 80% of its filled states, over all its element's atoms, and its marks are the means around their 10% and 90% points. Its count includes its share of the bonds, so a formally empty shell has one too.", "Energies are from the Fermi level, and states are counted down to −12 eV, or −17 for Sc 3d and Ta 5d. A shell may have gaps between its marks, so its centre is a mean and needn't be a level. Weight in a distant band can pull a mark far out, and the centre too.", "Densities of states are of both spins, and are converged to about 5%, except beside narrow peaks and in dips. Those at the Fermi level are averaged over about 0.1 eV, so beside a steep edge they take in its tail.", "The rest of the states lies in shells that aren't named, such as most elements' outer s, or in no orbital, as between the atoms. Most metals' empty p shells aren't projected on, so their neighbours' counts and shares take in part of that weight.", "The d shell of Sc is wide enough to take in part of the neighbours' states, so its weight in the filled states and at the Fermi level can be too high.", "These states are calculated without spin–orbit coupling, which would split Ir 5d and Ta 5d."], "structure": {"cell": {"a": 3.911, "c": 7.804}, "sites": [["Sc", "1a", 0, 0, 0], ["Ta", "1b", 0, 0, 0.5], ["Ir", "1c", 0.5, 0.5, 0], ["Ir", "1d", 0.5, 0.5, 0.5], ["Ir", "4i", 0, 0.5, 0.2556]], "relaxed_in": "r²SCAN", "starting_structure": "a guess, made by putting other elements into another crystal's structure, and relaxing or resizing it with learned potentials"}, "values": {"filled_shells": {"Sc 3d": {"electrons_per_atom": 2.0, "centre_eV": -2.61, "lower_mark_eV": -5.6, "upper_mark_eV": -0.4}, "Ta 5d": {"electrons_per_atom": 3.9, "centre_eV": -3.61, "lower_mark_eV": -6.3, "upper_mark_eV": -0.8}, "Ir 5d": {"electrons_per_atom": 7.9, "centre_eV": -3.14, "lower_mark_eV": -5.7, "upper_mark_eV": -0.8}}, "states_at_the_fermi_level_per_eV_per_atom": 0.71, "mean_states_per_eV_per_atom_in_ranges_from_the_fermi_level": {"−1.5 to 0 eV": 1.09, "−0.3 to 0 eV": 0.97, "0 to 0.3 eV": 0.54, "0 to 1.5 eV": 0.42}, "shares_at_the_fermi_level_percent": {"Ir 5d": 73, "Ta 5d": 6, "Sc 3d": 5, "the rest": 15}, "states_at_the_fermi_level_per_eV_per_atom_of_its_element": {"Sc 3d": 0.3, "Ta 5d": 0.37, "Ir 5d": 0.69}}, "ground_state": {"method": "r²SCAN", "program": "our DFT code", "energy_above_hull_meV_per_atom": 0, "magnetic_order": "none"}, "notes_on_the_results": {"notes": ["Within 1.5 eV of the Fermi level the density of states, per eV and atom and averaged over about 0.1 eV, is highest (1.56) at −1.05 eV. Within 1.5 eV of the Fermi level it is lowest (0.30) at +0.70 eV."]}, "run_times": {"this_property": ["Our DFT code, r²SCAN single point with density of states (8 atoms, 405 k-points, 2,601-point k-mesh for the density of states): 9 s on 16 vCPUs (AMD EPYC)."]}}